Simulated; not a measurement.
{"formula": "VNi9In2", "space_group": "P4/mmm", "property": "plasma frequency and Fermi velocity", "method": {"name": "r²SCAN", "program": "The DFT code and BoltzTraP2 26.3.1", "known_error": "In our tests on 28 metals, its plasma frequencies missed the measured ones by 13% in the median and were mostly too high, most of all in the magnets Fe and FeSn, at 1.7 and 2.6 times the measured."}, "notes": ["BoltzTraP2 interpolated the bands from 355 irreducible k-points. The sums over the Fermi surface are at 300 K, without spin–orbit coupling. The plasma frequency is Drude's, unscreened. All electrons are taken to have one mean free path λ, which isn't calculated. Correlations that make electrons heavier are left out.", "These are the figures of the magnetic order that is given, and can change much with that order."], "caution": "The crystal's structure or ground state is in some doubt; see the notes after the results.", "values": {"plasma_frequency_eV": 2.45, "rms_fermi_velocity_1e5_m_per_s": 2.26, "resistivity_times_mean_free_path_1e-16_ohm_m2": 22.5, "lowest_plasma_frequency_eV": 2.1, "highest_plasma_frequency_eV": 2.61, "resistivity_times_mean_free_path_along_best_axis_1e-16_ohm_m2": 20.7, "resistivity_times_mean_free_path_along_worst_axis_1e-16_ohm_m2": 27.3, "spin_polarisation_of_current_percent": 6}, "structure": {"cell": {"a": 3.639, "c": 10.867}, "sites": [["V", "1a", 0, 0, 0], ["Ni", "1c", 0.5, 0.5, 0], ["Ni", "2e", 0, 0.5, 0.5], ["Ni", "2h", 0.5, 0.5, 0.3274], ["Ni", "4i", 0, 0.5, 0.1508], ["In", "2g", 0, 0, 0.3279]], "relaxed_in": "r²SCAN", "starting_structure": "a guess, made by putting other elements into another crystal's structure, and relaxing or resizing it with learned potentials"}, "ground_state": {"method": "r²SCAN", "program": "dft", "energy_above_hull_meV_per_atom": 27, "magnetic_order": "ferromagnetic", "kind_of_order_is_decided_in_this_method": false}, "notes_on_the_results": {"notes": ["The plasma frequency is 2.61 eV in the ab plane and 2.10 along c, with a root mean square of 2.45.", "The resistivity times λ is 20.7 × 10⁻¹⁶ Ω m² in the ab plane and 27.3 along c, with a harmonic mean of 22.5.", "The mean plasma frequency is 1.79 eV for the majority spin and 1.68 eV for the minority spin, which add in squares. In these sums the two spins have 0.08 and 0.46 states per eV and atom, with root-mean-square velocities of 4.32 and 1.67 × 10⁵ m/s. With one relaxation time, the current's spin polarisation is 6%, in favour of the majority spin.", "The remaining notes are on the crystal's structure and ground state.", "The magnetic order is undecided, since the lowest states are too close to rank with confidence. DFT often gives a metal weak moments that the real one lacks, so this one's may not be real."]}, "run_times": {"this_property": ["r²SCAN single point with band energies, 5 runs (12 atoms, 784 k-points, spin-polarised): from 17 s (bands at 60 k-points) to 51 s (bands at 320 k-points) on 16 vCPUs (AMD EPYC), summing to 2.8 min.", "BoltzTraP2, band interpolation and Boltzmann transport, 3 runs (12 atoms, 22 bands): from 6 s (60 irreducible k-points) to 7 s (355 irreducible k-points) on 4 vCPUs (AMD EPYC), summing to 19 s.", "Together these used 45 vCPU-minutes."]}}